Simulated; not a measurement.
{"formula": "Gd2IrO6", "space_group": "P2_12_12_1", "property": "surface energy and band edges", "of": {"face": "(1 2 0)", "termination": "O (out of Gd2IrO7), with O at 0.75 Å, half a plane of O at 1.09 Å, half a plane of O at 1.24 Å, IrO at 1.84 Å, O at 2.03 Å, Gd2IrO6 (out of Gd2IrO7) at 2.25 Å and Gd at 2.68 Å beneath it as cut"}, "method": {"name": "r²SCAN on a slab", "program": "dft"}, "notes": ["The cut isn't flat, but goes round some atoms.", "The cut breaks 15.8 Gd–O (2.28 to 2.58 Å) bonds per nm², for the two new faces together.", "The slab is bare and stoichiometric. A learned potential (PET-OMat, with Tb for Gd) chose its cut and starting positions, from which r²SCAN relaxed it, with its middle held.", "The values leave out spin–orbit coupling.", "The remaining notes are on the crystal's structure and ground state.", "With spin–orbit coupling a gap in r²SCAN is usually too narrow, so it needn't be nearer the real one than the gap without.", "The magnetic orders were compared without spin–orbit coupling, which is strong on Ir, and can change which is lowest.", "r²SCAN can choose the wrong magnetic order, or give one to a crystal that really has none."], "caution": "Some of these results are doubtful; see the notes after them.", "structure": {"cell": {"a": 5.303, "b": 9.189, "c": 9.9}, "sites": [["Gd", "4a", 0.0232, 0.1022, 0.4652], ["Gd", "4a", 0.0379, 0.2183, 0.8689], ["Ir", "4a", 0.0447, 0.4962, 0.3534], ["O", "4a", 0.0703, 0.8477, 0.0232], ["O", "4a", 0.1597, 0.941, 0.2928], ["O", "4a", 0.1763, 0.6338, 0.8185], ["O", "4a", 0.1846, 0.6404, 0.2374], ["O", "4a", 0.2303, 0.1122, 0.0705], ["O", "4a", 0.2499, 0.589, 0.4956]], "relaxed_in": "r²SCAN", "starting_structure": "a guess, made by putting other elements into another crystal's structure, and relaxing or resizing it with learned potentials", "slab": {"atoms": 216, "thickness_A": 20.8, "surface_cell": {"a": 9.9, "b": 14.04, "gamma": 90.0}}}, "values": {"surface_energy_J_per_m2": null, "ionisation_energy_eV": null, "electron_affinity_eV": null}, "ground_state": {"method": "r²SCAN", "program": "dft", "energy_above_hull_meV_per_atom": 0, "magnetic_order": "antiferromagnetic"}, "notes_on_the_results": {"notes": ["The slab, or the cell that it's set against, may not have kept the crystal's state of spins and orbitals, since the slab has under a quarter of that cell's gap. So its figures are unreliable, and none is given as a value.", "The remaining notes are on the crystal's structure and ground state.", "The ground state's band edges weren't searched for again with spin–orbit coupling, so its gap with that may be too wide.", "Without a U, the gap in r²SCAN of a compound with moments on an open d shell can be several times too narrow."], "on_the_method": {"known_error": "None applies, since it gives no value."}}, "run_times": {"this_property": ["The learned potential PET-OMat, first guess at the structure, which DFT may not use (72 atoms): 13 s on 4 vCPUs (AMD EPYC).", "The learned potential PET-OMat, screening and relaxations of candidate slabs, 6 runs: from 9 s (at most 96 atoms) to 9.4 min (at most 200 atoms, 5 faces) on 16 vCPUs, summing to 22 min.", "r²SCAN relaxation in a fixed cell, 5 runs (144 atoms, 4 k-points, spin-polarised, cell with vacuum): from 4.8 min (8 steps) to 26 min (11 steps) on 16 vCPUs, summing to 66 min.", "r²SCAN relaxation in a fixed cell, 5 runs (216 atoms, spin-polarised, cell with vacuum): from 11 min (6 k-points, 7 steps) to 33 min (9 k-points, 8 steps) on 32 vCPUs (Intel Xeon), summing to 94 min.", "r²SCAN single point, 16 runs (spin-polarised): from 2.4 min (144 atoms, 4 k-points, cell with vacuum) to 18 min (216 atoms, 9 k-points, cell with vacuum) on 16 vCPUs, summing to 2.2 h.", "r²SCAN single point, 2 runs (216 atoms, 12 k-points, spin-polarised, cell with vacuum): 15 to 20 min each on 32 vCPUs (Intel Xeon).", "r²SCAN single point with band energies, 4 runs (spin-polarised): from 72 s (72 atoms, 8 k-points, bands at 1 k-point) to 54 min (216 atoms, 6 k-points, bands at 12 k-points, cell with vacuum) on 16 vCPUs (Intel Xeon), summing to 1.9 h.", "r²SCAN single point with band energies, 2 runs (216 atoms, 12 k-points, bands at 14 k-points, spin-polarised, cell with vacuum): 22 to 23 min each on 32 vCPUs (Intel Xeon).", "HSE06 single point with band energies (72 atoms, 4 k-points, bands at 3 k-points, spin-polarised): 3.5 min on 32 vCPUs (AMD EPYC).", "HSE06 single point, out of memory, 2 runs (144 atoms, 4 k-points, spin-polarised, cell with vacuum): 1.9 to 2.5 min each on 16 vCPUs (Intel Xeon).", "HSE06 single point, 3 runs (144 atoms, 4 k-points, spin-polarised, cell with vacuum): 17 to 20 min each on 32 vCPUs (Intel Xeon), summing to 54 min.", "Together these used 215 vCPU-hours.", "These runs were for 5 cuts of its faces together."]}}